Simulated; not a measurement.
{"subject": "Diffusion of C along the coincidence interface of W(001) with TiN(001)", "series": ["Solutes and the host's own atoms diffusing along the coincidence interface of W(001) with TiN(001), in which the moving element changes", "Diffusion of C along interfaces of W (bcc), in which the liner or cap changes"], "method": "Plane-wave PAW r²SCAN, at a cutoff of 510 eV, with no spin–orbit coupling, zero-point energy, tunnelling or entropy. The periodic cell has 143 sites and one defect, 9.0 Å from its images. Its size is fixed, as are the atoms at its second interface, 14.6 Å away through the W and 8.7 Å on the other side. The perfect crystal's cell has 128 sites, and meshes that are about as dense. A learned potential proposed the defect's forms and the hops between them, some of several atoms at once, from 4.5 Å into the W, where heights are negative, to 1.0 Å beyond the interface. The guest wasn't tried on the sites of the TiN or inside that, where it may lie lower. An optimiser of ours then relaxed on r²SCAN's forces the forms that might be lowest, and the forms and saddles of the lowest routes, aiming at 0.03 eV/Å, on 5 k-points and with a Gaussian smearing of 0.25 eV. Those runs had no spin. Hops in which atoms pass from site to site in a ring round the cell were left out. Each relaxed hop was traced from end to end, in steps that move no atom by more than about 1 Å, so a short one may have no points but its ends and its top. No frequencies were calculated. Each energy is a single point on 30 k-points, with a search for lower electronic states, extrapolated from a smearing of 0.15 eV. There the program solves a few k-points and interpolates to the rest, and the search's trials take a coarser mesh. The other methods are such single points on r²SCAN's deciding structures, on 30 k-points, scaled to their own volume of W: PBEsol (480 eV, lengths × 0.9952) and RPBE (480 eV, lengths × 1.0091). Lengths, charges and moments are r²SCAN's. A route is a chain of hops that carries C on without end, at least partly along the named direction, and its migration barrier is its highest point over that defect's lowest form. Each activation energy counts from the lowest state in its own cell, so where the interface binds the mover it can have a higher one than the crystal and still carry more. An activation energy adds the cost of forming that defect from the lowest state of C in the same cell, with the host's atoms taken from or given to the perfect crystal. C was made to travel only as an interstitial.", "known_errors": "In random cases without a gap, a second search, twice as hard and on another potential, changed the easiest direction's value by 0.03 eV on average (2% of the mean value), and by over 0.1 eV in 4 of 32, and the other direction's by 0.02 eV on average (1% of the mean value), and by over 0.1 eV in 3 of 32. In tests, mostly of metals' grain boundaries, a new search in a cell of about twice the area changed the easiest direction's value by 0.15 eV on average (8% of the mean value), and by over 0.1 eV in 7 of 12, and the other direction's by 0.13 eV on average (6% of the mean value), and by over 0.1 eV in 3 of 11. One ordered boundary or interface at 0 K isn't a real one, which is more disordered and has many routes.", "lab_check": "This sort missed its lab check, of activation energies along wires' interfaces. Differences between liners or caps were off by 0.39 eV, or 128% of their measured size. Real liners and caps are often amorphous, and ours are crystals.", "clean_interface": {"method": "r²SCAN", "surface_cells_of_wire_and_partner": [8, 9], "angle_between_their_shortest_lattice_vectors_deg": 45.0, "wire_strain_percent": 0, "partner_principal_strains_percent": [-0.2, -0.2], "wire_thickness_A": 14.6, "partner_thickness_A": 8.7, "wire_atoms_in_a_full_layer": 8, "wire_atoms_added_at_the_interface": -1, "wires_outer_layers": [{"atoms": 7, "spacing_from_the_partners_first_layer_A": 2.14}], "pairs_across_the_interface": {"W-N": {"shortest_A": 2.17, "within_2.8_A": {"pairs_per_nm2": 8.7, "mean_A": 2.23}}, "W-Ti": {"shortest_A": 2.57, "within_3.86_A": {"pairs_per_nm2": 39.8, "mean_A": 3.21}}}, "work_of_separation_J_m2": 2.54, "parted_face": "The faces keep the interface's own arrangement or number of atoms, so they aren't both perfect.", "work_of_adhesion_against_a_perfect_face_J_m2": 2.47, "work_of_parting_one_layer_within_the_wire_J_m2": 5.62, "found_by": "learned potentials' searches over translations and the number of the wire's atoms, with the lowest forms relaxed in r²SCAN. The orientation and termination were chosen, and the interface was kept sharp."}, "in_the_perfect_crystal": [{"defect": "C on a site", "searched": {"PET-MAD": {"starts": 5, "forms": 1}, "r²SCAN": {"forms": 1}}, "forms": [{"form": "A", "C": {"neighbours_A": {"W": [2.12, 2.14, 2.14, 2.14, 2.14]}, "next_atom_beyond_those_A": 3.44, "Voronoi_volume_A3": 13.2, "from_the_nearest_W_site_A": 1.32, "Bader_charge_e": -1.48}, "over_the_lowest_form_eV": {"r²SCAN": 0.0}}], "lowest_form_over_the_lowest_state_of_C_here_eV": {"r²SCAN": 1.44, "PBEsol": 1.28, "RPBE": 1.24}}, {"defect": "C as an interstitial", "searched": {"PET-MAD": {"starts": 18, "forms": 1, "paths": 8}, "r²SCAN": {"forms": 1, "paths": 1}}, "forms": [{"form": "A", "C": {"neighbours_A": {"W": [1.93, 1.93, 2.2, 2.2, 2.2, 2.2]}, "next_atom_beyond_those_A": 3.55, "Voronoi_volume_A3": 9.3, "Bader_charge_e": -1.72}, "over_the_lowest_form_eV": {"r²SCAN": 0.0}}], "lowest_form_over_the_lowest_state_of_C_here_eV": {"r²SCAN": 0.0, "PBEsol": 0.0, "RPBE": 0.0}, "main_hops": [{"hop": 1, "between_forms": ["A", "A"], "atoms_that_move_A": [["C", 1.58]], "C_at_the_top": {"neighbours_A": {"W": [1.98, 1.98, 1.98, 1.99]}, "next_atom_beyond_those_A": 2.84, "Voronoi_volume_A3": 10.2, "Bader_charge_e": -1.51}, "top_over_its_two_ends_eV": {"r²SCAN": [1.61, 1.61]}, "top_over_the_lowest_form_eV": {"r²SCAN": 1.61}}], "lowest_route_in_any_direction": {"hops_in_a_repeat": 2, "repeat_A": 3.17, "highest_hop": 1, "migration_barrier_eV": {"r²SCAN": 1.61, "PBEsol": 1.56, "RPBE": 1.48}}}], "at_the_interface": [{"defect": "C on a site", "searched": {"PET-MAD": {"starts": 39, "forms": 22}, "r²SCAN": {"forms": 1}}, "forms": [{"form": "A", "C": {"height_A": -2.01, "neighbours_A": {"Ti": [2.11], "W": [2.2, 2.2, 2.21, 2.29, 2.29]}, "next_atom_beyond_those_A": 3.24, "Voronoi_volume_A3": 11.4, "from_the_nearest_W_site_A": 1.02, "Bader_charge_e": -1.68}, "host_atoms_well_off_their_sites": 1, "over_the_lowest_form_eV": {"r²SCAN": 0.0}}], "lowest_form_over_the_lowest_state_of_C_here_eV": {"r²SCAN": 0.26, "PBEsol": 0.54, "RPBE": 0.25}}, {"defect": "C as an interstitial", "searched": {"PET-MAD": {"starts": 224, "forms": 76, "paths": 462}, "r²SCAN": {"forms": 16, "paths": 15, "further_tops_looked_at": 24}}, "forms": [{"form": "A", "C": {"height_A": -1.07, "neighbours_A": {"W": [1.95, 1.98, 2.16, 2.17], "Ti": [2.18]}, "next_atom_beyond_those_A": 2.94, "Voronoi_volume_A3": 11.1, "Bader_charge_e": -1.57}, "over_the_lowest_form_eV": {"r²SCAN": 0.0}}, {"form": "B", "C": {"height_A": -1.08, "neighbours_A": {"W": [1.95, 1.99, 2.16, 2.17], "Ti": [2.2]}, "next_atom_beyond_those_A": 2.89, "Voronoi_volume_A3": 11.2, "Bader_charge_e": -1.56}, "over_the_lowest_form_eV": {"r²SCAN": 0.08}}, {"form": "C", "C": {"height_A": -1.07, "neighbours_A": {"W": [1.97, 1.98, 2.16, 2.16], "Ti": [2.18]}, "next_atom_beyond_those_A": 2.78, "Voronoi_volume_A3": 11.0, "Bader_charge_e": -1.56}, "over_the_lowest_form_eV": {"r²SCAN": 0.43}}, {"form": "D", "C": {"height_A": -2.1, "neighbours_A": {"Ti": [1.99], "W": [2.15, 2.25, 2.25, 2.26, 2.26]}, "next_atom_beyond_those_A": 3.13, "Voronoi_volume_A3": 10.5, "Bader_charge_e": -1.67}, "atoms_between_sites": ["C", "Ti"], "host_atoms_well_off_their_sites": 1, "over_the_lowest_form_eV": {"r²SCAN": 0.46}}, {"form": "E", "C": {"height_A": -1.07, "neighbours_A": {"W": [1.97, 1.97, 2.16, 2.17], "Ti": [2.19]}, "next_atom_beyond_those_A": 2.73, "Voronoi_volume_A3": 10.9, "Bader_charge_e": -1.56}, "over_the_lowest_form_eV": {"r²SCAN": 0.53}}, {"form": "F", "C": {"height_A": -0.83, "neighbours_A": {"W": [2.01, 2.09, 2.11, 2.12], "Ti": [2.06]}, "next_atom_beyond_those_A": 2.57, "Voronoi_volume_A3": 10.8, "Bader_charge_e": -1.6}, "over_the_lowest_form_eV": {"r²SCAN": 0.86}}, {"form": "G", "C": {"height_A": -0.87, "neighbours_A": {"W": [2.01, 2.05, 2.06, 2.08], "Ti": [2.02]}, "next_atom_beyond_those_A": 2.64, "Voronoi_volume_A3": 10.7, "Bader_charge_e": -1.6}, "over_the_lowest_form_eV": {"r²SCAN": 0.88}}, {"form": "H", "C": {"height_A": -0.23, "neighbours_A": {"N": [1.42]}, "next_atom_beyond_those_A": 2.28, "Voronoi_volume_A3": 9.4, "Bader_charge_e": -0.71}, "over_the_lowest_form_eV": {"r²SCAN": 0.99}}], "lowest_form_over_the_lowest_state_of_C_here_eV": {"r²SCAN": 0.0, "PBEsol": 0.0, "RPBE": 0.0}, "main_hops": [{"hop": 1, "between_forms": ["F", "D"], "atoms_that_move_A": [["C", 2.78], ["Ti", 1.08]], "C_at_the_top": {"height_A": -1.12, "neighbours_A": {"W": [1.98, 2.18, 2.25], "Ti": [2.04]}, "next_atom_beyond_those_A": 2.69, "Voronoi_volume_A3": 12.9, "Bader_charge_e": -1.37}, "top_over_its_two_ends_eV": {"r²SCAN": [0.72, 1.12]}, "top_over_the_lowest_form_eV": {"r²SCAN": 1.58}}, {"hop": 2, "between_forms": ["G", "D"], "atoms_that_move_A": [["C", 2.76], ["Ti", 1.12]], "C_at_the_top": {"height_A": -1.11, "neighbours_A": {"W": [2.0, 2.12, 2.2], "Ti": [2.05]}, "next_atom_beyond_those_A": 2.63, "Voronoi_volume_A3": 12.3, "Bader_charge_e": -1.38}, "top": "A saddle that converged only to 0.23 eV/Å.", "top_over_its_two_ends_eV": {"r²SCAN": [0.74, 1.15]}, "top_over_the_lowest_form_eV": {"r²SCAN": 1.62}}, {"hop": 3, "between_forms": ["H", "C"], "atoms_that_move_A": [["C", 1.89]], "C_at_the_top": {"height_A": -0.51, "neighbours_A": {"N": [1.83], "W": [2.07, 2.08, 2.18], "Ti": [2.13]}, "next_atom_beyond_those_A": 2.61, "Voronoi_volume_A3": 10.2, "Bader_charge_e": -1.09}, "top_over_its_two_ends_eV": {"r²SCAN": [0.93, 1.49]}, "top_over_the_lowest_form_eV": {"r²SCAN": 1.92}}, {"hop": 4, "between_forms": ["H", "E"], "atoms_that_move_A": [["C", 1.86]], "C_at_the_top": {"height_A": -0.52, "neighbours_A": {"N": [1.81], "W": [2.06, 2.07, 2.19], "Ti": [2.13]}, "next_atom_beyond_those_A": 2.69, "Voronoi_volume_A3": 10.3, "Bader_charge_e": -1.08}, "top_over_its_two_ends_eV": {"r²SCAN": [0.96, 1.43]}, "top_over_the_lowest_form_eV": {"r²SCAN": 1.95}}], "lowest_route_along_[010]": {"hops_in_a_repeat": 6, "repeat_A": {"[010]": 6.34, "[-100]": 6.34}, "highest_hop": 4, "migration_barrier_eV": {"r²SCAN": 1.95, "PBEsol": 1.66, "RPBE": 1.81}}, "lowest_route_along_[-100]": {"hops_in_a_repeat": 6, "repeat_A": {"[010]": 6.34, "[-100]": 6.34}, "highest_hop": 4, "migration_barrier_eV": {"r²SCAN": 1.95, "PBEsol": 1.66, "RPBE": 1.81}}}], "result": {"in the perfect crystal": {"carried_in_r²SCAN_by": "C as an interstitial", "activation_energy_eV": {"r²SCAN": 1.61, "PBEsol": 1.56, "RPBE": 1.48}}, "along [010]": {"carried_in_r²SCAN_by": "C as an interstitial", "activation_energy_eV": {"r²SCAN": 1.95, "PBEsol": 1.66, "RPBE": 1.81}}, "along [-100]": {"carried_in_r²SCAN_by": "C as an interstitial", "activation_energy_eV": {"r²SCAN": 1.95, "PBEsol": 1.66, "RPBE": 1.81}}, "segregation_energy_eV_negative_if_bound": {"r²SCAN": -2.7, "PBEsol": -2.54, "RPBE": -2.45}, "easiest_top_over_the_lowest_state_in_the_perfect_crystal_eV": {"r²SCAN": -0.74, "PBEsol": -0.88, "RPBE": -0.65}, "easiest_direction_less_the_perfect_crystal_eV": {"r²SCAN": 0.35, "PBEsol": 0.09, "RPBE": 0.33}, "agreement": "The methods agree on the sign. In r²SCAN, PBEsol and RPBE the activation energy is higher along the interface. They span 0.26 eV, or 74% of the largest.", "with_the_segregation_energy_counted": {"about": "That difference plus the segregation energy is the change in the activation energy of the flux of C, while it's dilute and in equilibrium with the perfect crystal. A strongly bound one soon fills its sites, and then gains less.", "easiest_direction_less_the_perfect_crystal_eV": {"r²SCAN": -2.35, "PBEsol": -2.45, "RPBE": -2.13}, "agreement": "The methods agree on the sign. In r²SCAN, PBEsol and RPBE that flux has a lower activation energy along the interface. They span 0.32 eV, or 13% of the largest."}, "log10_rates": {"about": "The common logarithm of (kT/h) exp(−E/kT), per second, with that activation energy as E. The prefactor is assumed, and entropies and correlation are left out, so it may be off by a few powers of ten.", "at_100_C": {"easiest direction": {"r²SCAN": -13.4, "PBEsol": -9.5, "RPBE": -11.6, "spread": 3.9}, "perfect crystal": {"r²SCAN": -8.9, "PBEsol": -8.2, "RPBE": -7.1, "spread": 1.8}}, "at_400_C": {"easiest direction": {"r²SCAN": -1.5, "PBEsol": 0.7, "RPBE": -0.4, "spread": 2.2}, "perfect crystal": {"r²SCAN": 1.1, "PBEsol": 1.5, "RPBE": 2.1, "spread": 1.0}}}}, "structures": {"of": "C as an interstitial, at the interface, relaxed in r²SCAN", "cell_A": [[6.3378, 6.3378, 0.0], [-6.3378, 6.3378, 0.0], [-0.3245, -0.1591, 23.2528]], "interface_at_z_A": 11.63, "symbols": "W W W W W W W W Ti N Ti N Ti N Ti N Ti N Ti N Ti N Ti N Ti N W W W W W W W W W W W W W W W W W W W W W W W W W W W W W W W W W W W W W W W W W W W W W W W W W W W W W W W W W W W W W W W Ti N Ti N Ti N Ti N Ti N Ti N Ti N Ti N Ti N Ti N Ti N Ti N Ti N Ti N Ti N Ti N Ti N Ti N Ti N Ti N Ti N Ti N Ti N Ti N Ti N Ti N Ti N C", "lowest_form_A": [[5.82, -5.66, 21.23], [5.84, -2.35, 21.23], [2.57, -2.35, 21.23], [2.66, 0.99, 21.28], [9.19, -2.43, 21.35], [8.93, 0.67, 21.23], [5.76, 1.0, 21.26], [5.55, 3.93, 21.37], [6.41, -4.27, 19.05], [-0.03, -0.02, 19.1], [2.07, -0.14, 19.0], [2.14, -2.21, 19.09], [4.22, -2.2, 18.96], [4.22, -4.28, 18.87], [10.56, -0.16, 19.13], [4.22, 4.1, 19.36], [6.41, 4.2, 19.0], [6.3, 1.95, 19.12], [8.38, 2.06, 19.04], [8.47, -0.02, 19.1], [8.36, -2.13, 18.97], [2.14, 1.96, 19.13], [4.22, 2.05, 19.14], [4.22, -0.14, 18.91], [6.37, -0.15, 19.0], [6.3, -2.21, 19.07], [7.36, -3.94, 22.76], [7.36, -0.79, 22.74], [4.21, -0.77, 22.72], [4.2, 2.36, 22.9], [10.54, -0.75, 22.84], [4.21, -3.95, 22.71], [7.39, 2.4, 22.76], [1.05, -0.79, 22.75], [9.27, -2.2, 1.14], [9.28, 0.98, 1.12], [6.12, 0.95, 1.12], [6.12, 4.14, 1.15], [6.12, -5.36, 1.12], [6.1, -2.2, 1.11], [2.95, -2.2, 1.11], [2.93, 0.95, 1.13], [10.86, -0.61, 2.71], [4.53, -3.78, 2.67], [7.7, 2.55, 2.69], [1.36, -0.62, 2.69], [7.69, -3.79, 2.69], [7.7, -0.62, 2.68], [4.53, -0.62, 2.67], [4.53, 2.55, 2.72], [9.28, 0.96, 4.27], [2.94, -2.2, 4.26], [6.11, 4.13, 4.29], [6.11, -5.38, 4.26], [6.11, -2.2, 4.27], [6.11, 0.97, 4.27], [2.94, 0.96, 4.28], [9.28, -2.2, 4.28], [4.53, -3.8, 5.83], [4.53, -0.61, 5.83], [1.35, -0.62, 5.86], [7.7, -3.79, 5.84], [7.7, -0.61, 5.84], [7.69, 2.55, 5.85], [4.52, 2.56, 5.89], [10.86, -0.62, 5.89], [6.11, -2.2, 7.41], [6.1, 0.97, 7.4], [2.94, 0.96, 7.42], [9.26, -2.2, 7.44], [9.28, 0.97, 7.42], [2.96, -2.2, 7.4], [6.12, 4.13, 7.45], [6.1, -5.38, 7.4], [7.66, -0.6, 8.99], [7.71, 2.54, 9.01], [4.52, 2.54, 9.1], [10.86, -0.61, 9.1], [4.55, -3.78, 8.97], [4.55, -0.63, 8.97], [1.37, -0.61, 9.01], [7.66, -3.8, 8.99], [9.24, 1.09, 10.54], [3.23, -2.2, 10.53], [6.42, 4.14, 10.65], [6.09, -5.17, 10.54], [6.08, 0.76, 10.54], [2.9, 0.84, 10.54], [8.84, -2.2, 10.64], [6.39, 2.07, 12.82], [6.29, -0.04, 12.57], [8.37, -0.13, 12.73], [8.43, -2.21, 12.67], [4.31, 4.13, 12.74], [4.24, 2.07, 12.83], [4.23, -0.13, 12.68], [4.15, -2.2, 12.51], [6.27, -2.2, 12.61], [6.29, -4.37, 12.56], [2.03, 2.06, 12.72], [2.15, -0.02, 12.7], [2.07, -2.21, 12.85], [8.49, 1.96, 12.7], [4.23, -4.28, 12.67], [10.58, -0.14, 12.82], [0.04, -0.15, 12.82], [6.38, 4.13, 12.77], [6.32, -0.09, 14.76], [6.32, -2.2, 14.71], [8.45, -2.2, 14.79], [2.1, 2.03, 14.84], [4.19, 2.0, 14.8], [4.23, -0.1, 14.79], [4.22, -2.2, 14.73], [4.23, -4.31, 14.79], [6.32, -4.32, 14.75], [-0.0, -0.09, 14.86], [2.15, -0.05, 14.82], [2.11, -2.2, 14.86], [8.49, 1.98, 14.81], [8.44, -0.1, 14.83], [10.53, -0.06, 14.79], [4.22, 4.13, 14.88], [6.32, 4.13, 14.87], [6.33, 2.02, 14.86], [6.32, -2.22, 16.88], [6.34, -4.31, 16.92], [2.14, 2.02, 16.99], [2.11, -0.09, 16.93], [4.23, -0.04, 16.95], [4.23, -2.2, 16.88], [4.23, -4.35, 16.96], [10.56, -0.11, 16.98], [-0.04, -0.06, 16.97], [6.33, 4.13, 16.96], [2.13, -2.22, 16.92], [8.44, 2.02, 16.93], [8.47, -0.07, 16.97], [8.44, -2.2, 16.92], [4.21, 4.12, 17.03], [4.22, 2.04, 16.99], [6.29, 2.01, 16.98], [6.33, -0.1, 16.9], [10.78, -2.2, 10.56]], "top_of_the_easiest_route_A": [[5.82, -5.66, 21.23], [5.84, -2.35, 21.23], [2.57, -2.35, 21.23], [2.66, 0.99, 21.28], [9.19, -2.43, 21.35], [8.93, 0.67, 21.23], [5.76, 1.0, 21.26], [5.55, 3.93, 21.37], [6.41, -4.27, 19.05], [-0.03, -0.02, 19.1], [2.07, -0.14, 19.0], [2.14, -2.21, 19.09], [4.22, -2.2, 18.96], [4.22, -4.28, 18.87], [10.56, -0.16, 19.13], [4.22, 4.1, 19.36], [6.41, 4.2, 19.0], [6.3, 1.95, 19.12], [8.38, 2.06, 19.04], [8.47, -0.02, 19.1], [8.36, -2.13, 18.97], [2.14, 1.96, 19.13], [4.22, 2.05, 19.14], [4.22, -0.14, 18.91], [6.37, -0.15, 19.0], [6.3, -2.21, 19.07], [7.36, -3.93, 22.76], [7.36, -0.77, 22.75], [4.21, -0.76, 22.72], [4.21, 2.38, 22.9], [10.54, -0.74, 22.84], [4.21, -3.94, 22.72], [7.39, 2.41, 22.76], [1.05, -0.77, 22.76], [9.27, -2.18, 1.15], [9.28, 1.0, 1.13], [6.13, 0.97, 1.14], [6.13, 4.16, 1.15], [6.12, -5.34, 1.13], [6.11, -2.18, 1.12], [2.96, -2.18, 1.12], [2.94, 0.97, 1.14], [10.87, -0.58, 2.72], [4.53, -3.76, 2.68], [7.71, 2.58, 2.7], [1.37, -0.59, 2.7], [7.7, -3.76, 2.7], [7.7, -0.58, 2.7], [4.53, -0.59, 2.68], [4.53, 2.58, 2.73], [9.29, 1.01, 4.3], [2.95, -2.16, 4.28], [6.12, 4.18, 4.29], [6.12, -5.33, 4.29], [6.12, -2.16, 4.29], [6.12, 1.01, 4.28], [2.95, 1.0, 4.29], [9.29, -2.16, 4.29], [4.54, -3.74, 5.87], [4.54, -0.57, 5.84], [1.36, -0.57, 5.88], [7.71, -3.74, 5.86], [7.71, -0.57, 5.86], [7.71, 2.6, 5.86], [4.53, 2.61, 5.89], [10.87, -0.56, 5.91], [6.13, -2.16, 7.44], [6.11, 1.02, 7.42], [2.96, 1.02, 7.45], [9.29, -2.14, 7.44], [9.28, 1.03, 7.5], [2.97, -2.14, 7.42], [6.1, 4.21, 7.43], [6.13, -5.32, 7.47], [7.66, -0.57, 9.04], [7.66, 2.69, 8.97], [4.54, 2.62, 9.08], [10.86, -0.51, 9.18], [4.59, -3.71, 9.06], [4.56, -0.59, 8.96], [1.37, -0.57, 9.07], [7.76, -3.67, 9.01], [8.89, 1.24, 10.65], [3.25, -2.13, 10.55], [6.17, 4.14, 10.54], [6.31, -5.1, 10.62], [6.04, 0.79, 10.57], [2.98, 0.93, 10.57], [9.15, -2.13, 10.55], [6.38, 2.05, 12.8], [6.26, -0.08, 12.57], [8.3, -0.2, 12.74], [8.48, -2.23, 12.61], [4.27, 4.01, 12.82], [4.2, 1.98, 12.77], [4.22, -0.16, 12.71], [4.14, -2.22, 12.54], [6.31, -2.23, 12.56], [6.35, -4.38, 12.62], [2.05, 2.06, 12.73], [2.13, -0.06, 12.69], [2.02, -2.26, 12.81], [8.48, 1.92, 12.7], [4.27, -4.29, 12.59], [10.6, -0.18, 12.76], [0.03, -0.2, 12.84], [6.32, 4.09, 12.69], [6.32, -0.12, 14.77], [6.32, -2.22, 14.69], [8.45, -2.21, 14.8], [2.1, 2.01, 14.84], [4.19, 1.96, 14.81], [4.22, -0.12, 14.8], [4.2, -2.22, 14.74], [4.23, -4.33, 14.75], [6.31, -4.33, 14.74], [-0.01, -0.1, 14.86], [2.14, -0.09, 14.81], [2.11, -2.23, 14.83], [8.49, 1.96, 14.78], [8.43, -0.12, 14.83], [10.53, -0.1, 14.78], [4.21, 4.11, 14.88], [6.32, 4.11, 14.86], [6.33, 1.99, 14.86], [6.32, -2.23, 16.88], [6.34, -4.32, 16.91], [2.13, 2.01, 16.99], [2.1, -0.1, 16.92], [4.22, -0.05, 16.95], [4.22, -2.22, 16.88], [4.23, -4.36, 16.97], [10.56, -0.12, 16.95], [-0.03, -0.06, 16.95], [6.33, 4.12, 16.95], [2.12, -2.23, 16.91], [8.44, 2.01, 16.92], [8.47, -0.08, 16.95], [8.44, -2.21, 16.92], [4.21, 4.11, 17.01], [4.22, 2.03, 16.98], [6.3, 2.0, 16.98], [6.33, -0.1, 16.9], [4.44, -5.82, 11.11]]}, "run_times": ["search for forms and paths on the learned potential PET-MAD, 19 runs (128 to 144 atoms): 2 to 1,498 s each on 8 vCPUs (AMD EPYC, Intel Xeon).", "search for forms and paths on the learned potential PET-MAD (144 atoms): 3,966 s on 16 vCPUs (AMD EPYC).", "force constants on the learned potential PET-MAD, from which DFT's optimiser starts, 12 runs (143 to 144 atoms): 35 to 259 s each on 8 vCPUs (AMD EPYC, Intel Xeon).", "r²SCAN relaxations of forms, paths and saddles in the DFT code, 17 runs (143 to 144 atoms): 12 to 207 s each on one H100.", "r²SCAN single point, with a search for lower electronic states, in the DFT code, 15 runs (129 to 144 atoms): 35 to 62 s each on one H100.", "PBEsol stresses of the perfect crystal, for its lattice, in the DFT code (1 atoms): 4 s on 16 vCPUs (AMD EPYC).", "PBEsol single point, with a search for lower electronic states, in the DFT code, 7 runs (128 to 144 atoms): 16 to 37 s each on one H100.", "RPBE stresses of the perfect crystal, for its lattice, in the DFT code (1 atoms): 5 s on 16 vCPUs (AMD EPYC).", "RPBE single point, with a search for lower electronic states, in the DFT code, 7 runs (128 to 144 atoms): 15 to 28 s each on one H100.", "r²SCAN single point, with a search for lower electronic states, in the DFT code, 3 runs (128 to 143 atoms): 710 to 1,159 s each on 16 vCPUs (Intel Xeon).", "PBEsol single point, with a search for lower electronic states, in the DFT code, 2 runs (128 to 143 atoms): 151 to 383 s each on 16 vCPUs (Intel Xeon).", "RPBE single point, with a search for lower electronic states, in the DFT code, 2 runs (128 to 143 atoms): 161 to 358 s each on 16 vCPUs (AMD EPYC 9R45, Intel Xeon).", "r²SCAN relaxations of forms, paths and saddles in the DFT code, 3 runs (128 to 129 atoms): 279 to 469 s each on 8 vCPUs (AMD EPYC, AMD EPYC 9755)."]}